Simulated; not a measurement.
{"formula": "Hf2AlSi3", "space_group": "Amm2", "property": "orbital make-up of the electronic states", "method": {"name": "r²SCAN, with Löwdin's projections of the states", "program": "our DFT code", "known_error": "In our tests on 61 crystals, our DFT code and VASP agreed within 0.05 eV on a centre and 1 point on a share nine times in ten, but another choice of orbitals often changes a share by 10 to 60% of itself, and typically moves a centre by 0.1 eV, or by 0.3 for an early metal's d and 0.7 for a metal's p."}, "notes": ["Our DFT code projects the states on free atoms' orbitals, made orthogonal by Löwdin's method, and our own script averages over energy, so counts and shares are approximate.", "A shell's centre is the mean energy of the middle 80% of its filled states, over all its element's atoms, and its marks are the means around their 10% and 90% points. Its count includes its share of the bonds, so a formally empty shell has one too.", "Energies are from the Fermi level, and states are counted down to −17 eV. A shell may have gaps between its marks, so its centre is a mean and needn't be a level. Weight in a distant band can pull a mark far out, and the centre too.", "Densities of states are of both spins, and are converged to about 5%, except beside narrow peaks and in dips. Those at the Fermi level are averaged over about 0.1 eV, so beside a steep edge they take in its tail.", "The rest of the states lies in shells that aren't named, such as most elements' outer s, or in no orbital, as between the atoms. Most metals' empty p shells aren't projected on, so their neighbours' counts and shares take in part of that weight.", "These states are calculated without spin–orbit coupling, which would split Hf 5d."], "values": {"filled_shells": {"Hf 5d": {"electrons_per_atom": 3.4, "centre_eV": -2.77, "lower_mark_eV": -7.4, "upper_mark_eV": -0.6}, "Al 3p": {"electrons_per_atom": 2.1, "centre_eV": -3.95, "lower_mark_eV": -9.4, "upper_mark_eV": -0.8}, "Si 3p": {"electrons_per_atom": 2.8, "centre_eV": -3.73, "lower_mark_eV": -7.9, "upper_mark_eV": -1.3}}, "states_at_the_fermi_level_per_eV_per_atom": 0.24, "mean_states_per_eV_per_atom_in_ranges_from_the_fermi_level": {"−1.5 to 0 eV": 0.43, "−0.3 to 0 eV": 0.28, "0 to 0.3 eV": 0.19, "0 to 1.5 eV": 0.26}, "shares_at_the_fermi_level_percent": {"Hf 5d": 64, "Si 3p": 20, "Al 3p": 8, "the rest": 8}, "states_at_the_fermi_level_per_eV_per_atom_of_its_element": {"Hf 5d": 0.46, "Al 3p": 0.11, "Si 3p": 0.094}}, "structure": {"cell": {"a": 3.683, "b": 3.734, "c": 14.396}, "sites": [["Hf", "2a", 0, 0, 0], ["Hf", "2b", 0.5, 0, 0.1983], ["Al", "2a", 0, 0, 0.3489], ["Si", "2a", 0, 0, 0.6563], ["Si", "2b", 0.5, 0, 0.5426], ["Si", "2b", 0.5, 0, 0.8503]], "relaxed_in": "r²SCAN", "starting_structure": "a guess, made by putting other elements into another crystal's structure, and relaxing or resizing it with learned potentials"}, "ground_state": {"method": "r²SCAN", "program": "our DFT code", "energy_above_hull_meV_per_atom": 13, "magnetic_order": "none"}, "notes_on_the_results": {"notes": ["Within 1.5 eV of the Fermi level the density of states, per eV and atom and averaged over about 0.1 eV, is highest (0.57) at −1.15 eV. Within 1.5 eV of the Fermi level it is lowest (0.18) at +0.25 eV."]}, "run_times": {"this_property": ["Our DFT code, r²SCAN single point with density of states (6 atoms, 10×10×10 k-mesh, 18×18×18 k-mesh for the density of states): 36 s on 16 vCPUs (AMD EPYC)."]}}